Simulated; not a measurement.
{"formula": "AcB2O4Br", "space_group": "P-1", "property": "effective masses", "method": {"name": "r²SCAN without spin–orbit coupling or phonons, as the bare bands' conductivity masses, averaged over each edge's carriers at 300 K", "program": "The DFT code and BoltzTraP2 26.3.1", "known_error": "In our tests against HSE06 with spin–orbit coupling, r²SCAN's mean masses were 8% off for the electrons of 12 semiconductors and 13% off for the holes of nine, which were mostly too light."}, "notes": ["A carrier's mass is the harmonic mean over directions.", "The distance to the next band is the least at one k-point, among the states within 0.1 eV of the edge.", "Spin–orbit coupling on its heavy atoms can change the masses markedly.", "Values are capped at 50 mₑ. A heavier mass is only rough, and the interpolation's noise can make it far too light.", "Coordinates of k are in the reciprocal axes of the conventional cell.", "The remaining notes are on the crystal's structure and ground state.", "The gap in r²SCAN is typically 20 to 30% too narrow, by our tests."], "caution": "Some of these results are doubtful; see the notes after them.", "values": {"electron_mass_mₑ": 1.5, "electron_masses_by_direction_mₑ": {"at 7° from the normal to the bc plane": 0.62, "at 6° from b": 3.5, "at 7° from the normal to the ab plane": 8.9}, "electron_density_of_states_mass_mₑ": 3.1, "effective_density_of_conduction_states_at_300_K_per_cm3": 1.4e+20, "conduction_bottom_at": "zone-boundary point k = (0, 0, 0.5)", "distance_to_the_next_conduction_band_eV": 0.01, "hole_mass_mₑ": 1.8, "hole_masses_by_direction_mₑ": {"at 9° from the normal to the ac plane": 0.66, "along a": 6.5, "normal to the ab plane": "over 50"}, "hole_density_of_states_mass_mₑ": 6.0, "effective_density_of_valence_states_at_300_K_per_cm3": 3.7e+20, "valence_top_at": "near k = (0.13, 0.07, 0.27)", "distance_to_the_next_valence_band_eV": 0.55}, "structure": {"cell": {"a": 4.308, "b": 6.789, "c": 8.736, "alpha": 81.81, "beta": 89.7, "gamma": 72.13}, "sites": [["Ac", "2i", 0.2211, 0.0301, 0.2155], ["B", "2i", 0.1603, 0.3524, 0.8606], ["B", "2i", 0.4415, 0.4401, 0.1803], ["O", "2i", 0.1062, 0.469, 0.1671], ["O", "2i", 0.1603, 0.1583, 0.9181], ["O", "2i", 0.3659, 0.7563, 0.8035], ["O", "2i", 0.4669, 0.3793, 0.8329], ["Br", "2i", 0.1447, 0.2176, 0.5416]], "relaxed_in": "r²SCAN", "starting_structure": "a guess, made by putting other elements into another crystal's structure, and relaxing or resizing it with learned potentials"}, "ground_state": {"method": "r²SCAN", "program": "dft", "energy_above_hull_meV_per_atom": 0, "magnetic_order": "none"}, "notes_on_the_results": {"notes": ["The valence band comes within 0.02 eV of its top at the zone-boundary point k = (0, 0, 0.5) too.", "Holes, whose edge lies at a point near k = (0.13, 0.07, 0.27): 0.66 mₑ at 9° from the normal to the ac plane, 6.55 along a and 590 normal to the ab plane, with a harmonic mean of 1.81. Their band comes within 0.02 eV of that edge at the zone-boundary point k = (0, 0, 0.5), where the gap counts as direct. Their density-of-states mass, with all bands and valleys, is 6.00 mₑ. At the edge's own wavevector, the next band lies 0.84 eV lower. Among the states within 0.1 eV of the edge, that vertical distance falls to about 0.55 eV.", "HSE06 puts the conduction bottom at Γ, so the electrons' masses may differ from these.", "HSE06 puts the valence top at Γ, so the holes' masses may differ from these."]}, "run_times": {"this_property": ["r²SCAN single point with band energies, 5 runs (16 atoms, 48 k-points): from 8 s (bands at 122 k-points) to 32 s (bands at 320 k-points) on 16 vCPUs, summing to 95 s.", "r²SCAN single point with band energies (16 atoms, 48 k-points, bands at 1 k-point): 24 s on 4 vCPUs (Intel Xeon).", "BoltzTraP2, band interpolation and Boltzmann transport (16 atoms, 4 bands, 637 irreducible k-points): 11 s on 4 vCPUs (AMD EPYC).", "Together these used 28 vCPU-minutes."]}}